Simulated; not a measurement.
{"formula": "Sr3LaB24", "space_group": "Cmmm", "property": "plasma frequency and Fermi velocity", "method": {"name": "r²SCAN", "program": "The DFT code and BoltzTraP2 26.3.1", "known_error": "In our tests on 28 metals, its plasma frequencies missed the measured ones by 13% in the median and were mostly too high, most of all in the magnets Fe and FeSn, at 1.7 and 2.6 times the measured."}, "notes": ["BoltzTraP2 interpolated the bands from 324 irreducible k-points. The sums over the Fermi surface are at 300 K, without spin–orbit coupling. The plasma frequency is Drude's, unscreened. All electrons are taken to have one mean free path λ, which isn't calculated. Correlations that make electrons heavier are left out."], "values": {"plasma_frequency_eV": 3.1, "rms_fermi_velocity_1e5_m_per_s": 8.55, "resistivity_times_mean_free_path_1e-16_ohm_m2": 44.3, "lowest_plasma_frequency_eV": 2.35, "highest_plasma_frequency_eV": 3.44, "resistivity_times_mean_free_path_along_best_axis_1e-16_ohm_m2": 35.9, "resistivity_times_mean_free_path_along_worst_axis_1e-16_ohm_m2": 77.0}, "structure": {"cell": {"a": 8.351, "b": 11.811, "c": 5.904}, "sites": [["Sr", "2a", 0, 0, 0], ["Sr", "4j", 0, 0.2491, 0.5], ["La", "2b", 0.5, 0, 0], ["B", "4h", 0.1014, 0, 0.5], ["B", "4h", 0.3991, 0, 0.5], ["B", "8p", 0.1011, 0.2496, 0], ["B", "16r", 0.2496, 0.3244, 0.1489], ["B", "16r", 0.2495, 0.4256, 0.3511]], "relaxed_in": "r²SCAN", "starting_structure": "a guess, made by putting other elements into another crystal's structure, and relaxing or resizing it with learned potentials"}, "ground_state": {"method": "r²SCAN", "program": "dft", "energy_above_hull_meV_per_atom": 0, "magnetic_order": "none"}, "notes_on_the_results": {"notes": ["The plasma frequency is 3.44 eV along a, 3.39 along b and 2.35 along c, with a root mean square of 3.10. On their own k-mesh, these sums have 0.052 states per eV and atom at the Fermi level.", "The resistivity times λ is 35.9 × 10⁻¹⁶ Ω m² along a, 37.1 along b and 77.0 along c, with a harmonic mean of 44.3."]}, "run_times": {"this_property": ["r²SCAN single point with band energies, 5 runs (28 atoms, 180 k-points): from 15 s (bands at 54 k-points) to 30 s (bands at 324 k-points) on 16 vCPUs (AMD EPYC), summing to 1.8 min.", "BoltzTraP2, band interpolation and Boltzmann transport, 3 runs (28 atoms, 3 bands): from 7 s (137 irreducible k-points) to 8 s (54 irreducible k-points) on 4 vCPUs (AMD EPYC), summing to 22 s.", "Together these used 30 vCPU-minutes."]}}